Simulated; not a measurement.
{"formula": "Sc2Hf", "space_group": "C2/m", "property": "orbital make-up of the electronic states", "method": {"name": "r²SCAN, with Löwdin's projections of the states", "program": "our DFT code", "known_error": "In our tests on 61 crystals, our DFT code and VASP agreed within 0.05 eV on a centre and 1 point on a share nine times in ten, but another choice of orbitals often changes a share by 10 to 60% of itself, and typically moves a centre by 0.1 eV, or by 0.3 for an early metal's d and 0.7 for a metal's p."}, "notes": ["Our DFT code projects the states on free atoms' orbitals, made orthogonal by Löwdin's method, and our own script averages over energy, so counts and shares are approximate.", "A shell's centre is the mean energy of the middle 80% of its filled states, over all its element's atoms, and its marks are the means around their 10% and 90% points. Its count includes its share of the bonds, so a formally empty shell has one too.", "Energies are from the Fermi level, and states are counted down to −17 eV. A shell may have gaps between its marks, so its centre is a mean and needn't be a level. Weight in a distant band can pull a mark far out, and the centre too.", "Densities of states are of both spins, and are converged to about 5%, except beside narrow peaks and in dips. Those at the Fermi level are averaged over about 0.1 eV, so beside a steep edge they take in its tail.", "The rest of the states lies in shells that aren't named, such as most elements' outer s, or in no orbital, as between the atoms. Most metals' empty p shells aren't projected on, so their neighbours' counts and shares take in part of that weight.", "The d shell of Sc is wide enough to take in part of the neighbours' states, so its weight in the filled states and at the Fermi level can be too high.", "These states are calculated without spin–orbit coupling, which would split Hf 5d."], "caution": "The crystal's structure or ground state is in some doubt; see the notes after the results.", "values": {"filled_shells": {"Sc 3d": {"electrons_per_atom": 1.8, "centre_eV": -0.99, "lower_mark_eV": -2.3, "upper_mark_eV": -0.2}, "Hf 5d": {"electrons_per_atom": 3.2, "centre_eV": -1.1, "lower_mark_eV": -2.4, "upper_mark_eV": -0.3}}, "states_at_the_fermi_level_per_eV_per_atom": 0.75, "mean_states_per_eV_per_atom_in_ranges_from_the_fermi_level": {"−1.5 to 0 eV": 1.24, "−0.3 to 0 eV": 1.19, "0 to 0.3 eV": 0.74, "0 to 1.5 eV": 1.32}, "shares_at_the_fermi_level_percent": {"Sc 3d": 56, "Hf 5d": 29, "the rest": 15}, "states_at_the_fermi_level_per_eV_per_atom_of_its_element": {"Sc 3d": 0.64, "Hf 5d": 0.66}}, "structure": {"cell": {"a": 11.831, "b": 3.259, "c": 7.603, "beta": 103.51}, "sites": [["Sc", "4i", 0.1327, 0, 0.03], ["Sc", "4i", 0.1909, 0, 0.6373], ["Hf", "4i", 0.4775, 0, 0.6904]], "relaxed_in": "r²SCAN", "starting_structure": "a guess, made by putting other elements into another crystal's structure, and relaxing or resizing it with learned potentials"}, "ground_state": {"method": "r²SCAN", "program": "our DFT code", "energy_above_hull_meV_per_atom": 20, "magnetic_order": "ferromagnetic", "kind_of_order_is_decided_in_this_method": false}, "notes_on_the_results": {"notes": ["Within 1.5 eV of the Fermi level the density of states, per eV and atom and averaged over about 0.1 eV, is highest (2.04) at the upper end of that range. Within 1.5 eV of the Fermi level it is lowest (0.69) at +0.10 eV.", "The remaining notes are on the crystal's structure and ground state.", "The magnetic order is undecided, since the lowest states are too close to rank with confidence. DFT often gives a metal weak moments that the real one lacks, so this one's may not be real."]}, "run_times": {"this_property": ["Our DFT code, r²SCAN single point with density of states (6 atoms, 605 k-points, 3,969-point k-mesh for the density of states, spin-polarised): 2.4 min on 16 vCPUs (AMD EPYC)."]}}